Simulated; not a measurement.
{"series": "Wet etching by ClO⁻, as an oxidant, with 3 further water molecules: MH₂(OH)–M′H₃", "what_changes": "the elements M and M′", "about": "These values are gathered from the members' own records, and the series may have further members that aren't given here. A pair of members is compared in the methods that have both. The methods disagree on it if two put it in opposite orders, each by more than any stated margin, and it's otherwise too close to tell if one is within that margin. Signs are counted likewise. A percentage is null where the mean size is within the margin. Agreement between methods doesn't show that they're right.", "quantities": [{"quantity": "the free-energy barrier at 25 °C, in kJ/mol, as the largest rise from the separate reactants, their complex or an intermediate", "methods_and_checks": ["Each cluster is a free molecule, whose name gives the bond that breaks after a dash, or as atoms 1 and 2 of its SMILES, and one step's rate isn't a film's etch rate. The functionals' values are def2-TZVPD single points by PySCF 2.15.1, in SMD water unless another continuum is named, on B3LYP-D4's structures, which a learned potential proposed, and with B3LYP-D4's vibrations. Any CCSD(T) is Psi4 1.11's DLPNO, with MP2's correction to the basis limit and ωB97M-V's solvation. The separate reactants are the cluster alone, and the etchant with its waters, each at 1 mol/L but for water, which is pure. Every method's barrier is along the path whose top is the lowest found by ωB97M-V, though it may start from a minimum beside that path, and every method's highest free energy is on that same path, which needn't be the lowest by the other methods. These calculations missed their check against measurements. ωB97M-V's barriers are 13 kJ/mol (17%) off on average for molecules in water, and order 49 of 53 clearly different pairs rightly, but its differences are about as far off as the measured ones are large. Against films' etch rates it's 27 kJ/mol (30%) off for Si, Ge and their compounds, and 44 (54%) too low for metals' oxides. It orders only 24 of 35 clear pairs of films rightly, and wrongly makes nitride faster than silica in dilute HF, and Ge slower than Si in H₂O₂.", "The products' complex is the lowest oxidised form that was found, which may lie further steps beyond the last saddle.", "The search sought only the transfer of the oxidant's O, and not of its Cl, which may be much faster."], "members": [{"member": "SiH₂(OH)–SiH₃", "note": "Oxidation in one step.", "ωB97M-V": 36.9, "PBE0-D3(BJ)": 41.3, "r²SCAN-D4": 34.0, "LC-ωPBE-D3(BJ)": 44.1, "CCSD(T)": 41.6, "ωB97M-V in C-PCM": 35.4}, {"member": "SiH₂(OH)–GeH₃", "note": "Oxidation in one step.", "ωB97M-V": 33.8, "PBE0-D3(BJ)": 37.9, "r²SCAN-D4": 31.4, "LC-ωPBE-D3(BJ)": 41.6, "CCSD(T)": 38.1, "ωB97M-V in C-PCM": 32.5}, {"member": "GeH₂(OH)–SiH₃", "note": "Oxidation in several steps.", "ωB97M-V": 45.5, "LC-ωPBE-D3(BJ)": 52.6, "CCSD(T)": 51.9, "ωB97M-V in C-PCM": 39.0}, {"member": "GeH₂(OH)–GeH₃", "note": "Oxidation in several steps.", "ωB97M-V": 94.8, "PBE0-D3(BJ)": 79.5, "r²SCAN-D4": 50.9, "LC-ωPBE-D3(BJ)": 123.3, "ωB97M-V in C-PCM": 83.3}]}, {"quantity": "the path's highest free energy above the separate reactants at 25 °C, in kJ/mol", "methods_and_checks": ["Each cluster is a free molecule, whose name gives the bond that breaks after a dash, or as atoms 1 and 2 of its SMILES, and one step's rate isn't a film's etch rate. The functionals' values are def2-TZVPD single points by PySCF 2.15.1, in SMD water unless another continuum is named, on B3LYP-D4's structures, which a learned potential proposed, and with B3LYP-D4's vibrations. Any CCSD(T) is Psi4 1.11's DLPNO, with MP2's correction to the basis limit and ωB97M-V's solvation. The separate reactants are the cluster alone, and the etchant with its waters, each at 1 mol/L but for water, which is pure. Every method's barrier is along the path whose top is the lowest found by ωB97M-V, though it may start from a minimum beside that path, and every method's highest free energy is on that same path, which needn't be the lowest by the other methods. These calculations missed their check against measurements. ωB97M-V's barriers are 13 kJ/mol (17%) off on average for molecules in water, and order 49 of 53 clearly different pairs rightly, but its differences are about as far off as the measured ones are large. Against films' etch rates it's 27 kJ/mol (30%) off for Si, Ge and their compounds, and 44 (54%) too low for metals' oxides. It orders only 24 of 35 clear pairs of films rightly, and wrongly makes nitride faster than silica in dilute HF, and Ge slower than Si in H₂O₂.", "The products' complex is the lowest oxidised form that was found, which may lie further steps beyond the last saddle.", "The search sought only the transfer of the oxidant's O, and not of its Cl, which may be much faster."], "members": [{"member": "SiH₂(OH)–SiH₃", "ωB97M-V": 36.9, "PBE0-D3(BJ)": 41.3, "r²SCAN-D4": 34.0, "LC-ωPBE-D3(BJ)": 44.1, "CCSD(T)": 41.6, "ωB97M-V in C-PCM": 35.4}, {"member": "SiH₂(OH)–GeH₃", "ωB97M-V": 33.8, "PBE0-D3(BJ)": 37.9, "r²SCAN-D4": 31.4, "LC-ωPBE-D3(BJ)": 41.6, "CCSD(T)": 38.1, "ωB97M-V in C-PCM": 32.5}, {"member": "GeH₂(OH)–SiH₃", "ωB97M-V": 45.5, "LC-ωPBE-D3(BJ)": 52.6, "CCSD(T)": 51.9, "ωB97M-V in C-PCM": 39.0}, {"member": "GeH₂(OH)–GeH₃", "ωB97M-V": 94.8, "PBE0-D3(BJ)": 79.5, "r²SCAN-D4": 50.9, "LC-ωPBE-D3(BJ)": 123.3, "ωB97M-V in C-PCM": 83.3}]}]}